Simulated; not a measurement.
{"material": "P6₃/mmc WS₂(0001) on Fm-3m Mg₂Sn(111)", "family": "junctions of semiconductors and insulators", "design": {"substrate": "Mg2Sn", "film": "WS2", "fit": 1}, "method": "One abrupt interface between two stoichiometric slabs in vacuum, at 0 K, with the film strained to the substrate. Indices are on the axes of each space group's standard setting. Each crystal was relaxed beforehand in r²SCAN+rVV10 in VASP. The learned potential PET-MAD ranked its faces and endings, and with D3 chose the arrangement, and but for magnetic metals and some other magnets set the film's thinning and inner displacements and each slab's far face, which DFT holds as they are. r²SCAN+rVV10 in our DFT code (PAW, 480 eV, dipole correction) relaxed up to 6 Å on each side of the interface, and the same atoms of each slab alone, for up to three pairs of endings. The values are those of the pair with the highest work of separation less the cost of its two cuts, which is the potential's less what the bare slabs gain in DFT. Band edges are those of the unstrained bulk crystals in HSE06, plus any spin–orbit shift from r²SCAN in VASP, lined up by the atoms' potentials in each slab's middle, and followed to the interface along any field there.", "check_against_measurements": {"summary": "The valence offsets were compared with published measurements on 103 pairs, whatever face was measured, and the conduction offsets on 40, many of them derived from measured gaps. They were 0.91 and 0.93 eV off (root mean square). Half of the valence offsets were within 0.38 eV, but 19 missed by over 1 eV, and the worst by 3.9 eV. Sorted afterwards, those with a face that is said to be made neutral by a partly filled plane, or with a warning of a field, did no better than predicting no change, and those with a gap of over 6 eV were about 1.2 eV off. The work and the dipole are unchecked. About a fifth of the library was added after this comparison: most of its magnets, ordered alloys and semimetals, every crystal of over 24 atoms, and those with Pr, Nd or a noble gas.", "properties": {"valence offset": {"bar": "missed, with a mean error in a change of 0.92 eV, against a bar of 0.35 and 1.76 for predicting no change", "least_change_taken_as_resolved": "0.95 eV"}, "conduction offset": {"bar": "missed, with a mean error in a change of 0.70 eV, against a bar of 0.35 and 1.42 for predicting no change", "least_change_taken_as_resolved": "0.95 eV"}}}, "known_limit": "Our DFT code often warns that a k-mesh, which is shifted off Γ, lacks the crystal's symmetry. For 107 bulk crystals with that warning, the HSE06 gaps were within 0.1 eV of VASP's. Its effect on the slabs is untested.", "warnings": ["Nothing tests how far the two crystals would react in time, or whether this interface could be grown. Other faces, endings or oxygen contents can give very different values."], "caution": "Some of these results are doubtful; see the notes after them.", "substrate": {"formula": "Mg2Sn", "space_group": "Fm-3m", "lattice_lengths_A": [6.737, 6.737, 6.737], "face": "(111)", "cells_in_the_ending": 1, "outer_planes_before_relaxing": "Mg, Sn at 1.0 Å, Mg at 1.9 Å", "on_the_relaxed_bare_face": "each element's outermost atom lies at a depth of 0.0 Å for Mg and 0.6 Å for Sn", "hse06_gap_eV": 0.04, "r2scan_rvv10_gap_without_spin_orbit_coupling_eV": 0.2, "spin_orbit_coupling_included": true, "bare_ionisation_energy_eV": 3.21, "bare_electron_affinity_eV": 3.17}, "film": {"formula": "WS2", "space_group": "P6_3/mmc", "lattice_lengths_A": [3.167, 3.167, 12.419], "face": "(0001)", "cells_in_the_ending": 1, "outer_planes_before_relaxing": "S, W at 1.6 Å", "on_the_relaxed_bare_face": "each element's outermost atom lies at a depth of 0.0 Å for S and 1.6 Å for W", "note": "The lattice lengths are the unstrained crystal's, and the bare levels the strained film's.", "hse06_gap_eV": 1.5, "r2scan_rvv10_gap_without_spin_orbit_coupling_eV": 1.11, "spin_orbit_coupling_included": true, "bare_ionisation_energy_eV": 5.47, "bare_electron_affinity_eV": 3.97}, "fit": "9 cells of WS₂(0001) on 4 of Mg₂Sn(111), with [1-210] along [10-1], in 78.6 Å² and 180 atoms; the film is strained by +0.3% and +0.3% in the plane and +0.3% along its normal", "values": {"valence_offset_eV": -1.43, "conduction_offset_eV": 0.04, "work_of_separation_J_per_m2": 0.42, "shortest_distance_across_A": 2.66, "interface_dipole_eV": 0.83, "alignment": "between types I and II, as the two conduction edges are nearly level"}, "standard_errors": {"valence_offset_eV": 0.2, "conduction_offset_eV": 0.2, "interface_dipole_eV": 0.2}, "definitions": {"valence_offset_eV": "The film's valence edge less the substrate's.", "conduction_offset_eV": "The film's conduction edge less the substrate's.", "work_of_separation_J_per_m2": "The energy to part the interface into two relaxed slabs, with the film still strained.", "shortest_distance_across_A": "The shortest distance between an atom of the substrate and one of the film.", "interface_dipole_eV": "How far joining raises the film's levels against the substrate's, from where a common vacuum level puts them.", "standard_errors": "Rough allowances for tied endings, a field in a slab, charge in r²SCAN's bands or a semimetal's gap on the k-mesh. They aren't statistical, and leave out the method's own error."}, "search": ["the learned potential PET-MAD, with D3's dispersion, relaxed 32 placings, and has a work of separation of 0.77 J/m² for this one", "Mg₂Sn ends, before relaxing and in one cell of its face, in Mg, Sn at 1.0 Å, Mg at 1.9 Å", "WS₂ ends, before relaxing and in one cell of its face, in S, W at 1.6 Å"], "other_endings": [], "bonding": "shortest distance across 2.66 Å (S–Mg, the film's atom first); contacts within 1.17 times their covalent radii and 0.7 Å of both atoms' shortest: S–Mg 1.3 per nm² at 2.66 Å", "structure": {"cell_A": [[9.528, 0.0, 0.0], [-4.764, 8.252, 0.0], [0.0, 0.0, 60.48]], "symbols": "Mg Sn Mg Mg Sn Mg Mg Sn Mg Mg Sn Mg Mg Sn Mg Mg Sn Mg Mg Sn Mg Mg Sn Mg Mg Sn Mg Mg Sn Mg Mg Sn Mg Mg Sn Mg Mg Sn Mg Mg Sn Mg Mg Sn Mg Mg Sn Mg Mg Sn Mg Mg Sn Mg Mg Sn Mg Mg Sn Mg Mg Sn Mg Mg Sn Mg Mg Sn Mg Mg Sn Mg S W S S W S S W S S W S S W S S W S S W S S W S S W S S W S S W S S W S S W S S W S S W S S W S S W S S W S S W S S W S S W S S W S S W S S W S S W S S W S S W S S W S S W S S W S S W S S W S S W S S W S S W S S W S", "substrate_atoms": 72, "positions_from_the_learned_potential_A": [[-4.76, 8.25, 7.55], [2.38, 1.37, 8.2], [0.0, 2.75, 9.29], [2.39, 1.37, 11.17], [0.0, 2.75, 12.18], [0.0, 0.0, 13.15], [0.0, 2.75, 15.09], [0.0, 0.0, 16.07], [2.38, 1.38, 17.04], [0.0, 0.0, 18.98], [2.38, 1.38, 19.96], [0.0, 2.75, 20.93], [2.38, 1.38, 22.87], [-0.0, 2.75, 23.85], [0.0, 0.0, 24.88], [-0.02, 2.75, 26.83], [4.76, 8.24, 27.74], [2.39, 1.37, 28.63], [-2.38, 4.13, 7.55], [-0.0, 5.5, 8.2], [-2.38, 6.87, 9.29], [0.0, 5.5, 11.17], [-2.38, 6.88, 12.18], [-2.38, 4.13, 13.15], [-2.38, 6.88, 15.09], [-2.38, 4.13, 16.07], [0.0, 5.5, 17.04], [-2.38, 4.13, 18.98], [0.0, 5.5, 19.96], [-2.38, 6.88, 20.93], [0.0, 5.5, 22.87], [-2.38, 6.88, 23.85], [-2.38, 4.12, 24.9], [-2.38, 6.84, 26.83], [7.15, 4.12, 27.81], [0.02, 5.5, 28.87], [0.0, 8.25, 7.55], [7.15, 1.37, 8.2], [4.77, 2.75, 9.29], [7.15, 1.37, 11.17], [4.76, 2.75, 12.18], [4.76, -0.0, 13.15], [4.76, 2.75, 15.09], [4.76, -0.0, 16.07], [7.15, 1.38, 17.04], [4.76, -0.0, 18.98], [7.15, 1.38, 19.96], [4.76, 2.75, 20.93], [7.15, 1.38, 22.87], [4.76, 2.75, 23.85], [-0.0, 8.25, 24.88], [4.79, 2.75, 26.83], [0.01, 8.24, 27.74], [7.15, 1.35, 28.88], [2.38, 4.13, 7.55], [4.76, 5.5, 8.2], [2.38, 6.87, 9.29], [4.77, 5.5, 11.17], [2.38, 6.88, 12.18], [2.38, 4.13, 13.15], [2.38, 6.88, 15.09], [2.38, 4.13, 16.07], [4.76, 5.5, 17.04], [2.38, 4.13, 18.98], [4.76, 5.5, 19.96], [2.38, 6.88, 20.93], [4.76, 5.5, 22.87], [2.38, 6.88, 23.85], [2.38, 4.12, 24.88], [2.39, 6.87, 26.83], [2.38, 4.13, 27.74], [4.76, 5.5, 28.87], [0.8, 2.28, 52.93], [0.8, 4.12, 51.37], [0.8, 2.28, 49.81], [0.8, 4.12, 46.76], [0.8, 2.28, 45.2], [0.8, 4.12, 43.64], [0.8, 2.28, 40.53], [0.8, 4.12, 38.97], [0.8, 2.28, 37.41], [0.81, 4.11, 34.36], [0.79, 2.29, 32.77], [0.77, 4.15, 31.24], [2.39, 5.04, 52.93], [2.39, 6.87, 51.37], [2.39, 5.03, 49.81], [2.39, 6.87, 46.76], [2.39, 5.04, 45.2], [2.39, 6.87, 43.64], [2.39, 5.04, 40.53], [2.39, 6.87, 38.97], [2.39, 5.04, 37.41], [2.39, 6.87, 34.35], [2.39, 5.04, 32.79], [2.39, 6.87, 31.22], [3.98, 7.79, 52.93], [-0.78, 1.37, 51.37], [3.98, 7.79, 49.81], [-0.79, 1.37, 46.76], [3.98, 7.79, 45.2], [-0.79, 1.37, 43.64], [3.98, 7.79, 40.53], [-0.79, 1.37, 38.97], [3.98, 7.79, 37.41], [-0.77, 1.36, 34.36], [3.97, 7.78, 32.79], [8.7, 1.38, 31.24], [3.98, 2.28, 52.93], [3.98, 4.12, 51.37], [3.98, 2.28, 49.81], [3.98, 4.12, 46.76], [3.98, 2.28, 45.2], [3.98, 4.12, 43.64], [3.98, 2.28, 40.53], [3.98, 4.12, 38.97], [3.98, 2.28, 37.41], [3.96, 4.11, 34.36], [3.98, 2.29, 32.77], [4.0, 4.15, 31.24], [5.57, 5.04, 52.93], [-3.96, 6.87, 51.37], [5.57, 5.03, 49.81], [-3.96, 6.87, 46.76], [5.57, 5.04, 45.2], [-3.96, 6.87, 43.64], [5.57, 5.04, 40.53], [-3.96, 6.87, 38.97], [5.57, 5.04, 37.41], [-3.97, 6.89, 34.36], [5.57, 5.03, 32.84], [5.55, 6.83, 31.24], [-2.37, 7.79, 52.93], [2.39, 1.37, 51.37], [-2.37, 7.79, 49.81], [2.39, 1.37, 46.76], [-2.37, 7.79, 45.2], [2.39, 1.37, 43.64], [-2.37, 7.79, 40.53], [2.39, 1.37, 38.97], [-2.37, 7.79, 37.41], [2.39, 1.37, 34.32], [-2.38, 7.77, 32.77], [2.39, 1.37, 31.22], [7.16, 2.28, 52.93], [-2.37, 4.12, 51.37], [7.15, 2.28, 49.81], [-2.37, 4.12, 46.76], [7.15, 2.28, 45.2], [-2.37, 4.12, 43.64], [7.15, 2.28, 40.53], [-2.37, 4.12, 38.97], [7.15, 2.28, 37.41], [-2.38, 4.12, 34.42], [7.15, 2.29, 32.84], [7.15, 4.12, 31.31], [-0.78, 5.04, 52.93], [-0.78, 6.87, 51.37], [-0.79, 5.03, 49.81], [-0.79, 6.87, 46.76], [-0.79, 5.04, 45.2], [-0.79, 6.87, 43.64], [-0.79, 5.04, 40.53], [-0.79, 6.87, 38.97], [-0.79, 5.04, 37.41], [-0.79, 6.89, 34.36], [-0.79, 5.03, 32.84], [-0.78, 6.83, 31.24], [0.8, 7.79, 52.93], [5.57, 1.37, 51.37], [0.8, 7.79, 49.81], [5.57, 1.37, 46.76], [0.8, 7.79, 45.2], [5.57, 1.37, 43.64], [0.8, 7.79, 40.53], [5.57, 1.37, 38.97], [0.8, 7.79, 37.41], [5.54, 1.36, 34.36], [0.8, 7.78, 32.79], [5.6, 1.38, 31.24]], "relaxed_positions_A": [[-4.76, 8.25, 7.55], [2.38, 1.37, 8.2], [0.0, 2.75, 9.29], [2.39, 1.37, 11.17], [0.0, 2.75, 12.18], [0.0, 0.0, 13.15], [0.0, 2.75, 15.09], [0.0, 0.0, 16.07], [2.38, 1.38, 17.04], [0.0, 0.0, 18.98], [2.38, 1.38, 19.96], [0.0, 2.75, 20.93], [2.38, 1.38, 22.87], [0.0, 2.75, 23.85], [0.0, -0.01, 24.85], [-0.02, 2.76, 26.79], [4.75, 8.25, 27.77], [2.39, 1.37, 28.59], [-2.38, 4.13, 7.55], [-0.0, 5.5, 8.2], [-2.38, 6.87, 9.29], [0.0, 5.5, 11.17], [-2.38, 6.88, 12.18], [-2.38, 4.13, 13.15], [-2.38, 6.88, 15.09], [-2.38, 4.13, 16.07], [0.0, 5.5, 17.04], [-2.38, 4.13, 18.98], [0.0, 5.5, 19.96], [-2.38, 6.88, 20.93], [0.0, 5.5, 22.87], [-2.38, 6.88, 23.85], [-2.38, 4.12, 24.87], [-2.39, 6.87, 26.79], [7.14, 4.13, 27.84], [0.02, 5.51, 28.68], [0.0, 8.25, 7.55], [7.15, 1.37, 8.2], [4.77, 2.75, 9.29], [7.15, 1.37, 11.17], [4.76, 2.75, 12.18], [4.76, 0.0, 13.15], [4.76, 2.75, 15.09], [4.76, 0.0, 16.07], [7.15, 1.38, 17.04], [4.76, 0.0, 18.98], [7.15, 1.38, 19.96], [4.76, 2.75, 20.93], [7.15, 1.38, 22.87], [4.76, 2.75, 23.85], [0.01, 8.25, 24.85], [4.77, 2.76, 26.79], [-0.0, 8.25, 27.76], [7.14, 1.35, 28.68], [2.38, 4.13, 7.55], [4.76, 5.5, 8.2], [2.38, 6.87, 9.29], [4.77, 5.5, 11.17], [2.38, 6.88, 12.18], [2.38, 4.13, 13.15], [2.38, 6.88, 15.09], [2.38, 4.13, 16.07], [4.76, 5.5, 17.04], [2.38, 4.13, 18.98], [4.76, 5.5, 19.96], [2.38, 6.88, 20.93], [4.76, 5.5, 22.87], [2.38, 6.88, 23.85], [2.39, 4.12, 24.85], [2.37, 6.88, 26.78], [2.38, 4.13, 27.77], [4.75, 5.51, 28.67], [0.8, 2.28, 53.03], [0.8, 4.12, 51.48], [0.8, 2.28, 49.92], [0.8, 4.12, 46.86], [0.8, 2.28, 45.3], [0.8, 4.12, 43.74], [0.8, 2.28, 40.64], [0.8, 4.12, 39.08], [0.8, 2.28, 37.52], [0.81, 4.11, 34.4], [0.79, 2.29, 32.82], [0.78, 4.14, 31.26], [2.39, 5.04, 53.03], [2.39, 6.87, 51.48], [2.39, 5.03, 49.92], [2.39, 6.87, 46.86], [2.39, 5.04, 45.3], [2.39, 6.87, 43.74], [2.39, 5.04, 40.64], [2.39, 6.87, 39.08], [2.39, 5.04, 37.52], [2.39, 6.87, 34.38], [2.39, 5.04, 32.82], [2.39, 6.87, 31.23], [3.98, 7.79, 53.03], [-0.79, 1.37, 51.48], [3.98, 7.79, 49.92], [-0.79, 1.37, 46.86], [3.98, 7.79, 45.3], [-0.79, 1.37, 43.74], [3.97, 7.79, 40.64], [-0.79, 1.37, 39.08], [3.97, 7.79, 37.52], [-0.78, 1.36, 34.4], [3.97, 7.79, 32.82], [8.71, 1.38, 31.26], [3.98, 2.28, 53.03], [3.98, 4.12, 51.48], [3.98, 2.28, 49.92], [3.98, 4.12, 46.86], [3.98, 2.28, 45.3], [3.98, 4.12, 43.74], [3.97, 2.28, 40.64], [3.97, 4.12, 39.08], [3.97, 2.28, 37.52], [3.96, 4.11, 34.4], [3.99, 2.29, 32.81], [4.0, 4.14, 31.26], [5.56, 5.04, 53.03], [-3.96, 6.87, 51.48], [5.56, 5.03, 49.92], [-3.96, 6.87, 46.86], [5.56, 5.04, 45.3], [-3.96, 6.87, 43.74], [5.56, 5.04, 40.64], [-3.97, 6.87, 39.08], [5.56, 5.04, 37.52], [-3.96, 6.89, 34.4], [5.57, 5.03, 32.87], [5.56, 6.84, 31.26], [-2.38, 7.79, 53.03], [2.39, 1.37, 51.48], [-2.38, 7.79, 49.92], [2.39, 1.37, 46.86], [-2.38, 7.79, 45.3], [2.39, 1.37, 43.74], [-2.38, 7.79, 40.64], [2.39, 1.37, 39.08], [-2.38, 7.79, 37.52], [2.39, 1.37, 34.36], [-2.38, 7.77, 32.81], [2.39, 1.37, 31.25], [7.15, 2.28, 53.03], [-2.38, 4.12, 51.48], [7.15, 2.28, 49.92], [-2.38, 4.12, 46.86], [7.15, 2.28, 45.3], [-2.38, 4.12, 43.74], [7.15, 2.28, 40.64], [-2.38, 4.12, 39.08], [7.15, 2.28, 37.52], [-2.37, 4.12, 34.44], [7.15, 2.29, 32.87], [7.15, 4.12, 31.32], [-0.79, 5.04, 53.03], [-0.79, 6.87, 51.48], [-0.79, 5.03, 49.92], [-0.79, 6.87, 46.86], [-0.79, 5.04, 45.3], [-0.79, 6.87, 43.74], [-0.79, 5.04, 40.64], [-0.79, 6.87, 39.08], [-0.79, 5.04, 37.52], [-0.79, 6.89, 34.39], [-0.79, 5.03, 32.87], [-0.78, 6.84, 31.26], [0.8, 7.79, 53.03], [5.56, 1.37, 51.48], [0.8, 7.79, 49.92], [5.56, 1.37, 46.86], [0.8, 7.79, 45.3], [5.56, 1.37, 43.74], [0.8, 7.79, 40.64], [5.56, 1.37, 39.08], [0.8, 7.79, 37.52], [5.55, 1.36, 34.39], [0.8, 7.79, 32.82], [5.59, 1.38, 31.26]], "largest_force_eV_per_A": 0.023}, "notes_on_the_results": {"warnings": ["r²SCAN all but closes Mg₂Sn's gap, so its edges are less sure.", "In r²SCAN's narrower gaps the two crystals' bands overlap, so charge that passes between them may make the offsets too small."]}, "run_times": ["structure search with the learned potential PET-MAD and D3 (180 atoms): 152 s on 16 vCPUs (Intel Xeon).", "r²SCAN+rVV10 potentials and edges of a bulk crystal in our DFT code, 2 runs (3 to 6 atoms): 4 to 7 s each on 16 vCPUs (AMD EPYC).", "HSE06 band edges of a bulk crystal in our DFT code, 2 runs (3 to 6 atoms): 6 to 10 s each on 16 vCPUs (AMD EPYC).", "r²SCAN+rVV10 relaxation of a slab in our DFT code, 3 runs (72 to 180 atoms): 26 to 291 s each on 16 vCPUs (AMD EPYC).", "r²SCAN+rVV10 single point of a slab in our DFT code (180 atoms): 233 s on 60 vCPUs (AMD EPYC).", "r²SCAN+rVV10 single point of a slab in our DFT code, 2 runs (72 to 108 atoms): 86 to 116 s each on 16 vCPUs (AMD EPYC, Intel Xeon)."]}